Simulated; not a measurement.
{"series": "added Cl, on bare β-Si₃N₄(10-10)", "what_changes": "the coverage", "about": "These values are gathered from the members' own records, and the series may have further members that aren't given here. A pair of members is compared in the methods that have both. The methods disagree on it if two put it in opposite orders, each by more than any stated margin, and it's otherwise too close to tell if one is within that margin. Signs are counted likewise. A percentage is null where the mean size is within the margin. Agreement between methods doesn't show that they're right.", "quantities": [{"quantity": "the mean energy of 1/2 Cl₂(g) → Cl(surface), in eV", "methods_and_checks": ["r²SCAN+rVV10, on the lowest structures that a search on learned potentials and DFT's relaxations found. A mean or a change counts from the starting surface. RPBE, rev-vdW-DF2 and HSE06 are single points on the r²SCAN+rVV10 structures and lattice, and of those only rev-vdW-DF2 has dispersion. The cell keeps the untreated lattice, so a modified layer can be strained. Energies have no zero-point, thermal or spin–orbit terms, and none is a barrier. These values haven't been checked against measurements."], "members": [{"member": "1.5 per nm², or 1/3 for each (1×1) cell of the unreconstructed face", "note": "Back bonds broken in the cell: 3. Added atoms that lie beneath a neighbour: 0.", "r²SCAN+rVV10": -3.37, "RPBE": -2.99, "rev-vdW-DF2": -3.13, "HSE06": -3.02}, {"member": "3.0 per nm², or 2/3 for each (1×1) cell of the unreconstructed face", "note": "Back bonds broken in the cell: 3. Added atoms that lie beneath a neighbour: 0. New bonds among the surface's own atoms: 2 N–N.", "r²SCAN+rVV10": -3.2, "RPBE": -2.86, "rev-vdW-DF2": -3.03, "HSE06": -3.07}, {"member": "4.5 per nm², or 1 for each (1×1) cell of the unreconstructed face", "note": "Back bonds broken in the cell: 3. Added atoms that lie beneath a neighbour: 0. New bonds among the surface's own atoms: 2 N–N.", "r²SCAN+rVV10": -2.67, "RPBE": -2.27, "rev-vdW-DF2": -2.49, "HSE06": -2.5}, {"member": "6.0 per nm², or 4/3 for each (1×1) cell of the unreconstructed face", "note": "Back bonds broken in the cell: 3. Added atoms that lie beneath a neighbour: 0. New bonds among the surface's own atoms: 2 N–N.", "r²SCAN+rVV10": -2.26, "RPBE": -1.83, "rev-vdW-DF2": -2.13, "HSE06": -2.1}, {"member": "9.1 per nm², or 2 for each (1×1) cell of the unreconstructed face", "note": "Back bonds broken in the cell: 3. Added atoms that lie beneath a neighbour: 0.", "r²SCAN+rVV10": -1.72, "RPBE": -1.15, "rev-vdW-DF2": -1.59, "HSE06": -1.5}, {"member": "13.6 per nm², or 3 for each (1×1) cell of the unreconstructed face", "note": "Back bonds broken in the cell: 18. Added atoms that lie beneath a neighbour: 1. Atoms other than H, N, O, S and halogens that lie over 1.2 Å from the starting places that they best match: 4 Si (up to 5.7 Å; 3 lifted by over 1.5 Å, and at most 4.9). New bonds among the surface's own atoms: 3 Si–N and 4 N–N. Formed, and still on the surface: 2 N₃.", "r²SCAN+rVV10": -0.98, "RPBE": -0.6, "rev-vdW-DF2": -0.9, "HSE06": -0.75}], "agreement": {"margin": 0.03, "all methods": {"on_each_member's_sign": {"agree": 6, "disagree": 0}, "on_each_pair's_order": {"agree": 14, "disagree": 1}}, "RPBE against r²SCAN+rVV10": {"on_each_member's_sign": {"agree": 6, "disagree": 0}, "on_each_pair's_order": {"agree": 15, "disagree": 0}, "mean_difference": 0.417, "mean_absolute_difference_as_percent_of_the_mean_size": 17.6, "mean_absolute_difference_in_changes_between_members_as_percent_of_their_mean_size": 7.9}, "rev-vdW-DF2 against r²SCAN+rVV10": {"on_each_member's_sign": {"agree": 6, "disagree": 0}, "on_each_pair's_order": {"agree": 15, "disagree": 0}, "mean_difference": 0.155, "mean_absolute_difference_as_percent_of_the_mean_size": 6.5, "mean_absolute_difference_in_changes_between_members_as_percent_of_their_mean_size": 5.9}, "HSE06 against r²SCAN+rVV10": {"on_each_member's_sign": {"agree": 6, "disagree": 0}, "on_each_pair's_order": {"agree": 14, "disagree": 1}, "mean_difference": 0.21, "mean_absolute_difference_as_percent_of_the_mean_size": 8.9, "mean_absolute_difference_in_changes_between_members_as_percent_of_their_mean_size": 8.1}}}, {"quantity": "the rise of the vacuum level over the slab's inside, in eV", "methods_and_checks": ["r²SCAN+rVV10, on the lowest structures that a search on learned potentials and DFT's relaxations found. A mean or a change counts from the starting surface. RPBE, rev-vdW-DF2 and HSE06 are single points on the r²SCAN+rVV10 structures and lattice, and of those only rev-vdW-DF2 has dispersion. The cell keeps the untreated lattice, so a modified layer can be strained. Energies have no zero-point, thermal or spin–orbit terms, and none is a barrier. These values haven't been checked against measurements. A rebuilt layer's shift of levels depends on the structure that its search ended in, which all the methods share. In 76 such layers a second search moved it by a mean 22% (0.24 eV) in r²SCAN+rVV10, and by up to 2 eV, with a change of sign. It moved 78 plain overlayers' shifts by a mean 4%, and seven of those by 0.05 to 0.5 eV."], "members": [{"member": "1.5 per nm², or 1/3 for each (1×1) cell of the unreconstructed face", "r²SCAN+rVV10": -0.24, "RPBE": -0.2, "rev-vdW-DF2": -0.23, "HSE06": -0.25}, {"member": "3.0 per nm², or 2/3 for each (1×1) cell of the unreconstructed face", "r²SCAN+rVV10": -0.07, "RPBE": -0.02, "rev-vdW-DF2": -0.08, "HSE06": -0.06}, {"member": "4.5 per nm², or 1 for each (1×1) cell of the unreconstructed face", "r²SCAN+rVV10": 0.17, "RPBE": 0.22, "rev-vdW-DF2": 0.14, "HSE06": 0.16}, {"member": "6.0 per nm², or 4/3 for each (1×1) cell of the unreconstructed face", "r²SCAN+rVV10": 0.09, "RPBE": 0.13, "rev-vdW-DF2": 0.03, "HSE06": 0.08}, {"member": "9.1 per nm², or 2 for each (1×1) cell of the unreconstructed face", "r²SCAN+rVV10": 0.04, "RPBE": 0.07, "rev-vdW-DF2": -0.03, "HSE06": -0.01}, {"member": "13.6 per nm², or 3 for each (1×1) cell of the unreconstructed face", "r²SCAN+rVV10": 0.14, "RPBE": 0.23, "rev-vdW-DF2": 0.11, "HSE06": 0.11}], "agreement": {"margin": 0.03, "all methods": {"on_each_member's_sign": {"agree": 3, "disagree": 0, "too_close_to_tell": 3}, "on_each_pair's_order": {"agree": 13, "disagree": 0, "too_close_to_tell": 2}}, "RPBE against r²SCAN+rVV10": {"on_each_member's_sign": {"agree": 5, "disagree": 0, "too_close_to_tell": 1}, "on_each_pair's_order": {"agree": 14, "disagree": 0, "too_close_to_tell": 1}, "mean_difference": 0.05, "mean_absolute_difference_as_percent_of_the_mean_size": 40.0, "mean_absolute_difference_in_changes_between_members_as_percent_of_their_mean_size": 12.5}, "rev-vdW-DF2 against r²SCAN+rVV10": {"on_each_member's_sign": {"agree": 4, "disagree": 0, "too_close_to_tell": 2}, "on_each_pair's_order": {"agree": 14, "disagree": 0, "too_close_to_tell": 1}, "mean_difference": -0.0317, "mean_absolute_difference_as_percent_of_the_mean_size": 28.0, "mean_absolute_difference_in_changes_between_members_as_percent_of_their_mean_size": 20.1}, "HSE06 against r²SCAN+rVV10": {"on_each_member's_sign": {"agree": 5, "disagree": 0, "too_close_to_tell": 1}, "on_each_pair's_order": {"agree": 13, "disagree": 0, "too_close_to_tell": 2}, "mean_difference": -0.0167, "mean_absolute_difference_as_percent_of_the_mean_size": 16.0, "mean_absolute_difference_in_changes_between_members_as_percent_of_their_mean_size": 13.2}}}, {"quantity": "the energy to take off SiCl₄(g), in eV", "methods_and_checks": ["r²SCAN+rVV10. Each value is one local removal from the lowest structure that a search found, with ligands from within 5 Å. What stays behind was only relaxed, so a value is an upper bound, and can jump by several eV between members with the atom that was within reach and how well its hole heals. All the methods share those structures, so their agreement doesn't make such a jump a trend in etching. None has been checked against a measurement. RPBE, rev-vdW-DF2 and HSE06 are single points on the r²SCAN+rVV10 structures and lattice, and of those only rev-vdW-DF2 has dispersion. The cell keeps the untreated lattice, so a modified layer can be strained. Energies have no zero-point, thermal or spin–orbit terms, and none is a barrier."], "members": [{"member": "6.0 per nm², or 4/3 for each (1×1) cell of the unreconstructed face", "note": "Bonds cut: 1 Cl–N, 2 Si–Cl and 3 Si–N. It had 1 of its 4 ligands, and took 3 from other atoms.", "r²SCAN+rVV10": 6.06, "RPBE": 3.89, "rev-vdW-DF2": 5.82, "HSE06": 5.5}, {"member": "9.1 per nm², or 2 for each (1×1) cell of the unreconstructed face", "note": "Bonds cut: 4 Si–N, 3 Cl–N and 1 Si–Cl. It had none of its 4 ligands, and took 4 from other atoms.", "r²SCAN+rVV10": 4.71, "RPBE": 1.22, "rev-vdW-DF2": 4.25, "HSE06": 3.81}, {"member": "13.6 per nm², or 3 for each (1×1) cell of the unreconstructed face", "note": "Bonds cut: 1 Si–N and 1 Cl–N. It had 3 of its 4 ligands, and took 1 from other atoms.", "r²SCAN+rVV10": 2.59, "RPBE": 0.96, "rev-vdW-DF2": 2.47, "HSE06": 1.72}], "agreement": {"margin": 0.03, "all methods": {"on_each_member's_sign": {"agree": 3, "disagree": 0}, "on_each_pair's_order": {"agree": 3, "disagree": 0}}, "RPBE against r²SCAN+rVV10": {"on_each_member's_sign": {"agree": 3, "disagree": 0}, "on_each_pair's_order": {"agree": 3, "disagree": 0}, "mean_difference": -2.43, "mean_absolute_difference_as_percent_of_the_mean_size": 54.6, "mean_absolute_difference_in_changes_between_members_as_percent_of_their_mean_size": 53.6}, "rev-vdW-DF2 against r²SCAN+rVV10": {"on_each_member's_sign": {"agree": 3, "disagree": 0}, "on_each_pair's_order": {"agree": 3, "disagree": 0}, "mean_difference": -0.273, "mean_absolute_difference_as_percent_of_the_mean_size": 6.1, "mean_absolute_difference_in_changes_between_members_as_percent_of_their_mean_size": 9.8}, "HSE06 against r²SCAN+rVV10": {"on_each_member's_sign": {"agree": 3, "disagree": 0}, "on_each_pair's_order": {"agree": 3, "disagree": 0}, "mean_difference": -0.777, "mean_absolute_difference_as_percent_of_the_mean_size": 17.4, "mean_absolute_difference_in_changes_between_members_as_percent_of_their_mean_size": 9.8}}}]}